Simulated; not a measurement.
{"property": "nucleation of a metal on a surface: a small cluster, flat against heaped", "metal": "Zn", "atoms": 5, "substrate": "Ti(0001)", "series": ["Zn clusters on Ti(0001), by the number of atoms", "Clusters of 5 atoms on Ti(0001), by the metal", "Clusters of 5 Zn atoms, by the substrate"], "slab": "The slab was cut from the bulk crystal, and its lowest 32 atoms are held. Its cell has 64 atoms.", "method": "Plane-wave PAW DFT, with a dipole correction, a 3×3 k-mesh and 0.15 eV of Gaussian smearing, from which the energies are extrapolated to none. PBEsol (cutoff 420 eV) chose the structures. r²SCAN+rVV10 (450 eV) and RPBE (420 eV) relaxed those again wherever they give a value, with no wider search. Each of these has its own lattice constant, with r²SCAN+rVV10's c/a. In the DFT code each final energy had a search for lower electronic states with collinear spins, which doesn't try every magnetic order. There is no spin–orbit, zero-point or thermal term, and no vibrations were calculated. The free atom is in each method's lowest state, which needn't be the real atom's.", "search": "The learned potentials PET-MAD-S v1.6.0 and PET-OMat-S v1.0.0 (with D3) relaxed 220 random, grown and altered starts, and any that split or came within 4.3 Å of its periodic image was dropped. PBEsol at 420 eV on a 2×2 k-mesh shifted off Γ began to relax 20 of their low structures, and went on with 8, of which 4 had the full settings. A potential also chose some of the relaxations' steps, but every structure here ends on DFT's own forces (at most 0.06 eV/Å, or 0.08 in the other relaxed methods).", "definitions": "A cluster is heaped if an atom sits on top of others, or stands over 1.2 Å above one and clearly further from the slab, so an upright one counts. Any other is called flat, and can be tilted, puckered or even three-dimensional. Either may be a saddle. One under which a bond of the slab has parted counts apart, as reacted. Reactions, alloying and defects weren't searched for. But for their difference, the energies are of the lower of flat and heaped, and a positive binding is a gain.", "known_errors": "This method missed our own marks against measurements. In r²SCAN+rVV10, dimers' binding on metals had a median error of 47% (0.09 eV; always guessing the measured median gives 34%), too strong in 6 of 14, with the right sign in 10 of 11 changes over 0.1 eV. Lone atoms' binding, nearly all on metals, had a median error of 26% (0.53 eV; always guessing the measured median gives 15%), too strong in 21 of 26, with the right sign in 48 of 62 changes over 0.1 eV. Whether the flat cluster of six is the lower gave the observed wetting in 50 of 59 pairs, and wrongly said 'wets' in 9 and 'does not wet' in 0, while guessing that metals alone are wetted gets 50. No nitride, silica or passivated face was among these. A search of twice the effort from another seed, on 25 random pairs of this sort, ended over 0.1 eV lower for 8 of 129 structures and as much higher for 1 (by at most 1.2 eV, or 11% of that one's binding against free atoms). It found 6 forms that the first hadn't, and missed 3. With a denser mesh (and a metal one layer thicker) or a wider sheet, the binding per atom of 12 clusters of four against free atoms moved by at most 0.09 eV (2%). Heaped less flat moved by at most 0.11 eV (10% of its mean size), but for one case whose new search missed the lowest heap, by 2.0 eV.", "doubts": ["Some of these results are doubtful; see the notes after them."], "energies_eV": {"heaped less flat, for the whole cluster (positive if flat is lower)": {"PBEsol": 1.28, "r²SCAN+rVV10": 1.17, "RPBE": 0.95}, "binding per atom, against lone adatoms": {"PBEsol": 0.11, "r²SCAN+rVV10": 0.21, "RPBE": 0.04}, "binding of the last atom, against a lone adatom": {"PBEsol": 0.22, "r²SCAN+rVV10": 0.38, "RPBE": 0.02}, "energy per atom over the bulk metal": {"PBEsol": -0.39, "r²SCAN+rVV10": -0.23, "RPBE": -0.48}, "binding per atom, against free atoms": {"PBEsol": 1.98, "r²SCAN+rVV10": 1.92, "RPBE": 1.22}, "binding against two clusters, of 3 and 2 atoms": {"PBEsol": 0.28, "r²SCAN+rVV10": 0.37, "RPBE": 0.0}}, "agreement_on_the_sign": {"heaped less flat, for the whole cluster (positive if flat is lower)": "all 3 methods agree", "binding per atom, against lone adatoms": "too close to tell, as a value is within 0.04 eV of zero"}, "changes_of_form": ["Of the heaped structures that PBEsol followed, 3 became flat and 1 came too near its periodic image. So the one that is given may be barely stable, or a saddle."], "structures_in_PBEsol": {"surface_cell_ang": [[11.6, 0.0], [5.8, 10.05]], "flat": {"shape": "planar", "raised_atoms": 0, "distances_between_neighbours_ang": [2.64, 2.64, 2.75, 2.76, 2.81], "each_atom's_nearest_in_the_slab_ang": ["Ti 2.50, Ti 2.66", "Ti 2.58, Ti 2.61", "Ti 2.50, Ti 2.62", "Ti 2.58, Ti 2.61", "Ti 2.51, Ti 2.68, Ti 2.79"], "heights_over_the_clean_slab's_highest_atom_but_H_ang": [1.95, 2.01, 2.04, 2.01, 1.96], "largest_move_of_a_slab_atom_but_H_ang": 0.22, "atoms'_Hirshfeld_moments_muB": [0.0, 0.0, 0.0, 0.0, 0.0], "moment_of_the_cell_muB": 11.6, "work_function_eV": 4.03, "binding_within_the_cluster_lifted_off_and_frozen_eV": 1.03, "binding_of_that_frozen_cluster_to_the_slab_eV": 8.85, "distance_to_its_periodic_image_ang": 6.1, "atoms_from_its_middle_ang": ["Zn -1.12 -3.67 -0.04", "Zn 0.10 -1.33 0.02", "Zn 2.51 0.12 0.05", "Zn 0.09 1.43 0.01", "Zn -1.59 3.46 -0.03"], "nearest_slab_atoms_ang": ["Ti 1.02 0.05 -1.96", "Ti -0.59 -2.52 -2.20", "Ti -0.60 2.64 -2.19", "Ti 3.88 0.07 -2.19", "Ti -2.10 -5.06 -2.10", "Ti -2.05 5.16 -2.06", "Ti -3.44 2.64 -1.96", "Ti 0.78 -4.95 -1.87", "Ti 2.31 2.48 -1.83", "Ti -1.90 0.04 -1.83", "Ti 2.31 -2.40 -1.80", "Ti -3.40 -2.49 -1.87"]}, "heaped": {"shape": "planar", "raised_atoms": 1, "distances_between_neighbours_ang": [2.48, 2.54, 2.58, 2.62, 2.65], "each_atom's_nearest_in_the_slab_ang": ["Ti 2.57, Ti 2.73, Ti 2.74", "Ti 2.53, Ti 2.74, Ti 2.75", "Ti 2.65, Ti 2.69, Ti 2.70", "Ti 2.60, Ti 2.70, Ti 2.70", "Ti 4.40"], "heights_over_the_clean_slab's_highest_atom_but_H_ang": [2.02, 1.96, 2.01, 1.98, 4.12], "largest_move_of_a_slab_atom_but_H_ang": 0.3, "atoms'_Hirshfeld_moments_muB": [0.0, 0.0, 0.0, 0.0, 0.0], "moment_of_the_cell_muB": 13.6, "work_function_eV": 3.93, "binding_within_the_cluster_lifted_off_and_frozen_eV": 0.95, "binding_of_that_frozen_cluster_to_the_slab_eV": 7.65, "distance_to_its_periodic_image_ang": 6.2, "atoms_from_its_middle_ang": ["Zn -1.57 -0.91 -0.40", "Zn -3.85 -2.21 -0.46", "Zn 0.66 0.39 -0.41", "Zn 2.96 1.70 -0.44", "Zn 1.79 1.03 1.70"], "nearest_slab_atoms_ang": ["Ti -2.70 -1.57 -2.61", "Ti 1.84 1.05 -2.69", "Ti -1.13 0.98 -2.32", "Ti 0.30 -1.48 -2.31", "Ti 4.70 1.04 -2.41", "Ti 3.27 3.53 -2.41", "Ti -5.59 -1.54 -2.46", "Ti -4.11 -4.09 -2.45"]}}, "lone_adatom": {"binding_against_the_free_atom_eV": {"PBEsol": 1.87, "r²SCAN+rVV10": 1.71, "RPBE": 1.19}, "in_PBEsol": {"each_atom's_nearest_in_the_slab_ang": ["Ti 2.63, Ti 2.65, Ti 2.65"], "heights_over_the_clean_slab's_highest_atom_but_H_ang": [1.95], "largest_move_of_a_slab_atom_but_H_ang": 0.1, "atoms'_Hirshfeld_moments_muB": [0.0], "moment_of_the_cell_muB": 15.3, "work_function_eV": 4.34}}, "free_atom's_unpaired_electrons": {"PBEsol": 0.0, "r²SCAN+rVV10": 0.0, "RPBE": 0.0}, "bulk_metal_cohesive_energy_eV": {"PBEsol": 1.58, "r²SCAN+rVV10": 1.69, "RPBE": 0.74}, "clean_slab_in_PBEsol": {"work_function_eV": 4.47}, "other_runs": "Those of the lone adatom, the clean slab and the other references are in this pair's record of two atoms, and each smaller cluster's in its own.", "notes_on_the_results": {"doubts": ["With 4 and 5 Zn a learned potential gave a lower structure that came too near its periodic image, such as an endless chain, so a larger cell may hold a lower and longer shape.", "The program questioned the state or energy of the lone adatom in PBEsol (unconfirmed_state), the flat cluster of 4 in PBEsol (unconfirmed_state), the heaped cluster of 4 in PBEsol (unconfirmed_state), the flat cluster in PBEsol (unconfirmed_state), the heaped cluster in PBEsol (unconfirmed_state) and the clean slab in PBEsol (unconfirmed_state).", "The clean slab is magnetic in PBEsol, r²SCAN+rVV10 and RPBE, which may be an artefact, and the energies there include whatever of that magnetism the metal quenches."]}, "run_times": ["search for a cluster's structures on the learned potential PET-MAD-S v1.6.0 (69 atoms): 556 s on 8 vCPUs (AMD EPYC).", "search for a cluster's structures on the learned potential PET-OMat-S v1.0.0 (69 atoms): 312 s on 8 vCPUs (AMD EPYC).", "PBEsol points of a first look at a cluster (first steps chosen on PET-MAD-S v1.6.0, corrected to them), in the DFT code, 8 runs (69 atoms): 20 to 41 s each on one H100.", "PBEsol points of a first look at a cluster (first steps chosen on PET-OMat-S v1.0.0, corrected to them), in the DFT code, 12 runs (69 atoms): 17 to 27 s each on one H100.", "PBEsol points that relax a cluster (first steps chosen on PET-MAD-S v1.6.0, corrected to them), in the DFT code, 3 runs (69 atoms): 18 to 38 s each on one H100.", "PBEsol points that relax a cluster (first steps chosen on PET-OMat-S v1.0.0, corrected to them), in the DFT code, 5 runs (69 atoms): 28 to 55 s each on one H100.", "PBEsol points that relax a cluster, with the search for lower states (first steps chosen on PET-MAD-S v1.6.0, corrected to them), in the DFT code, 2 runs (69 atoms): 73 to 97 s each on one H100.", "PBEsol points that relax a cluster, with the search for lower states (first steps chosen on PET-OMat-S v1.0.0, corrected to them), in the DFT code, 2 runs (69 atoms): 84 to 105 s each on one H100.", "PBEsol points that relax a cluster, with the search for lower states, in the DFT code (69 atoms): 74 s on one H100.", "r²SCAN+rVV10 points that relax a cluster, with the search for lower states (first steps chosen on PET-MAD-S v1.6.0, corrected to them), in the DFT code, 2 runs (69 atoms): 44 to 45 s each on one H100.", "RPBE points that relax a cluster, with the search for lower states (first steps chosen on PET-MAD-S v1.6.0, corrected to them), in the DFT code, 2 runs (69 atoms): 37 to 51 s each on one H100.", "PBEsol single points of a cluster lifted off its slab, with the search for lower states, in the DFT code, 2 runs (5 atoms): 8 to 9 s each on one H100."]}